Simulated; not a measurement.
{"material": "Pnma NiSi(011) on Fm-3m Na₂S(111)", "family": "metals on semiconductors and insulators", "design": {"substrate": "Na2S", "film": "NiSi", "fit": 1}, "method": "One abrupt interface between two stoichiometric slabs in vacuum, at 0 K, with the film strained to the substrate. Indices are on the axes of each space group's standard setting. Each crystal was relaxed beforehand in r²SCAN+rVV10 in VASP. The learned potential PET-MAD ranked its faces and endings, and with D3 chose the arrangement, and but for magnetic metals and some other magnets set the film's thinning and inner displacements and each slab's far face, which DFT holds as they are. r²SCAN+rVV10 in our DFT code (PAW, 480 eV, dipole correction) relaxed up to 6 Å on each side of the interface, and the same atoms of each slab alone, for up to three pairs of endings. The values are those of the pair with the highest work of separation less the cost of its two cuts, which is the potential's less what the bare slabs gain in DFT. Band edges are those of the unstrained bulk crystals in HSE06, plus any spin–orbit shift from r²SCAN in VASP, lined up by the atoms' potentials in each slab's middle, and followed to the interface along any field there.", "check_against_measurements": {"summary": "The barriers were compared with published measurements on 249 pairs, whatever face was measured and with a pair's two barriers related by its measured gap, and were 0.45 eV off for electrons and 0.53 for holes (root mean square), with the largest misses on wide gaps. Their differences between two substrates under one metal beat predicting none, though for electrons only narrowly without the gaps of over 5 eV, but those between two metals on one substrate didn't: they were 0.44 eV off against 0.38, though 70% of those measured at 0.2 eV or more had the right sign. The works were compared with those of 62 pairs, mostly from liquid drops on ceramics or glass and then raised by 28% (the median by which the solid metals' calculated surface energies exceed their liquids' measured surface tensions), and were 0.76 J/m² too high on average, most of all on nitrides, SiC and diamond, and their differences were worse than predicting none (1.04 against 0.54 J/m²). The dipole is unchecked. Where two metals' barriers were calculated to differ by 0.65 eV or more, the measured difference was typically a third of that, so a ranking of metals is the calculation's, and may not hold in real contacts. The 25 electron barriers that were calculated at 0.6 eV or less, with 1.5 eV or more for holes, were 0.5 eV too low on average. About a fifth of the library was added after this comparison: most of its magnets, ordered alloys and semimetals, every crystal of over 24 atoms, and those with Pr, Nd or a noble gas. Eleven electron barriers with those metals, seven of them Cr's, were then 0.77 eV off, or 0.43 without Cr on BN, which was 2.2 eV too low. Three more were stopped unfinished.", "properties": {"electron barrier": {"bar": "missed, with an error in a change of substrate of 0.63 eV, against a bar of 0.40 and 1.31 for predicting no change", "least_change_taken_as_resolved": "0.65 eV"}, "hole barrier": {"bar": "missed, with an error in a change of substrate of 0.80 eV, against a bar of 0.40 and 1.71 for predicting no change", "least_change_taken_as_resolved": "0.8 eV"}}, "failed": {"a barrier's change between two metals on one substrate": "an error of 0.44 eV, against a bar of 0.40 and 0.38 for predicting no change", "work of separation": "an error in a change of 1.04 J/m², against a bar of 0.45 and 0.54 for predicting no change"}}, "known_limit": "Against measurements of liquid metals on crystals with a gap, this method's works of separation did worse than predicting no change. They are those of ideal, clean faces, and can be many times the measured ones, above all on diamond, SiC and nitrides. Our DFT code often warns that a k-mesh, which is shifted off Γ, lacks the crystal's symmetry. For 107 bulk crystals with that warning, the HSE06 gaps were within 0.1 eV of VASP's. Its effect on the slabs is untested.", "warnings": ["Nothing tests how far the two crystals would react in time, or whether this interface could be grown. Other faces, endings or oxygen contents can give very different values."], "caution": "Some of these results are doubtful; see the notes after them.", "substrate": {"formula": "Na2S", "space_group": "Fm-3m", "lattice_lengths_A": [6.476, 6.476, 6.476], "face": "(111)", "cells_in_the_ending": 1, "outer_planes_before_relaxing": "Na, S at 0.9 Å, Na at 1.9 Å", "on_the_relaxed_bare_face": "each element's outermost atom lies at a depth of 0.0 Å for Na and 0.8 Å for S", "hse06_gap_eV": 3.59, "r2scan_rvv10_gap_without_spin_orbit_coupling_eV": 3.07, "spin_orbit_coupling_included": false, "bare_ionisation_energy_eV": 4.67, "bare_electron_affinity_eV": 1.08}, "film": {"formula": "NiSi", "space_group": "Pnma", "lattice_lengths_A": [5.109, 3.329, 5.567], "face": "(011)", "cells_in_the_ending": 1, "outer_planes_before_relaxing": "Si₂, Ni₂ at 0.8 Å, Ni₂ at 1.1 Å, Si₂ at 1.9 Å", "on_the_relaxed_bare_face": "each element's outermost atom lies at a depth of 0.0 Å for Si and 0.8 Å for Ni", "note": "The lattice lengths are the unstrained crystal's, and the bare levels the strained film's.", "bare_work_function_eV": 4.86}, "fit": "4 cells of NiSi(011) on 7 of Na₂S(111), with [1-11] along [1-21], in 127.1 Å² and 265 atoms; the film is strained by +0.0% and −4.1% in the plane and +2.2% along its normal", "values": {"electron_barrier_eV": 1.11, "hole_barrier_eV": 2.48, "work_of_separation_J_per_m2": 0.72, "shortest_distance_across_A": 2.2, "interface_dipole_eV": 2.67}, "standard_errors": {}, "definitions": {"electron_barrier_eV": "The substrate's conduction edge less the Fermi level.", "hole_barrier_eV": "The Fermi level less the substrate's valence edge.", "work_of_separation_J_per_m2": "The energy to part the interface into two relaxed slabs, with the film still strained.", "shortest_distance_across_A": "The shortest distance between an atom of the substrate and one of the film.", "interface_dipole_eV": "How far joining raises the film's levels against the substrate's, from where a common vacuum level puts them."}, "search": ["the learned potential PET-MAD, with D3's dispersion, relaxed 32 placings, and has a work of separation of 0.86 J/m² for this one", "Na₂S ends, before relaxing and in one cell of its face, in Na, S at 0.9 Å, Na at 1.9 Å", "NiSi ends, before relaxing and in one cell of its face, in Si₂, Ni₂ at 0.8 Å, Ni₂ at 1.1 Å, Si₂ at 1.9 Å"], "other_endings": [], "bonding": "shortest distance across 2.20 Å (Si–S, the film's atom first); contacts within 1.17 times their covalent radii and 0.7 Å of both atoms' shortest: Si–S 2.4 per nm² at 2.20–2.22 Å, Si–Na 7.1 per nm² at 2.78–3.13 Å, Ni–Na 7.9 per nm² at 2.82–3.22 Å", "structure": {"cell_A": [[0.0, 7.931, 0.0], [-16.027, -3.966, 0.0], [0.0, 0.0, 46.08]], "symbols": "Na S Na Na S Na Na S Na Na S Na Na S Na Na S Na Na S Na Na S Na Na S Na Na S Na Na S Na Na S Na Na S Na Na S Na Na S Na Na S Na Na S Na Na S Na Na S Na Na S Na Na S Na Na S Na Na S Na Na S Na Na S Na Na S Na Na S Na Na S Na Na S Na Na S Na Na S Na Na S Na Na S Na Na S Na Na S Na Si Si Ni Ni Ni Ni Si Si Si Si Ni Ni Ni Ni Si Si Si Si Ni Ni Ni Ni Si Si Si Si Ni Ni Ni Ni Si Si Si Si Ni Ni Ni Ni Si Si Si Si Ni Ni Ni Ni Si Si Si Si Ni Ni Ni Ni Si Si Si Si Ni Ni Ni Ni Si Si Si Si Ni Ni Ni Ni Si Si Si Si Ni Ni Ni Ni Si Si Si Si Ni Ni Ni Ni Si Si Si Si Ni Ni Ni Ni Si Si Si Si Ni Ni Ni Ni Si Si Si Si Ni Ni Ni Ni Si Si Si Si Ni Ni Ni Ni Si Si Si Si Ni Ni Ni Ni Si Si Si Si Ni Ni Ni Ni Si Si Si Si Ni Ni Ni Ni Si Si Si Si Ni Ni Ni Ni Si Si Si Si Ni Ni Ni Ni Si Si", "substrate_atoms": 105, "positions_from_the_learned_potential_A": [[-11.44, 1.32, 6.8], [-13.73, 2.65, 7.65], [-16.02, -3.96, 8.63], [-13.74, 2.64, 10.48], [-16.03, -3.97, 11.41], [-11.45, 1.32, 12.34], [-16.03, -3.97, 14.21], [-11.45, 1.32, 15.15], [-13.74, 2.64, 16.08], [-11.45, 1.32, 17.95], [-13.72, 2.65, 18.78], [-0.0, -0.0, 19.65], [-13.76, 2.63, 21.51], [-13.73, 0.01, 22.45], [-12.17, 1.67, 24.05], [-6.86, 1.32, 6.8], [-9.15, 2.65, 7.65], [-11.44, 3.97, 8.63], [-9.16, 2.64, 10.48], [-11.45, 3.97, 11.41], [-6.87, 1.32, 12.34], [-11.45, 3.97, 14.21], [-6.87, 1.32, 15.15], [-9.16, 2.64, 16.08], [-6.87, 1.32, 17.95], [-9.12, 2.61, 19.11], [-11.46, 4.0, 19.8], [-9.58, 2.45, 22.04], [-9.68, 0.09, 23.62], [-6.47, 2.26, 24.45], [-9.15, 5.29, 6.8], [-11.44, -1.32, 7.65], [-13.73, 0.01, 8.63], [-11.45, -1.33, 10.48], [-13.74, 0.0, 11.41], [-9.16, 5.29, 12.34], [-13.74, 0.0, 14.21], [-9.16, 5.29, 15.15], [-11.45, -1.32, 16.08], [-9.16, 5.29, 17.95], [-11.38, -1.3, 18.9], [-13.71, 0.01, 19.73], [-11.53, -1.29, 21.77], [-11.63, 4.01, 22.5], [-10.22, 5.28, 24.35], [-2.28, 1.32, 6.8], [-4.57, 2.65, 7.65], [-6.86, 3.97, 8.63], [-4.59, 2.64, 10.48], [-6.87, 3.97, 11.41], [-2.29, 1.32, 12.34], [-6.87, 3.97, 14.21], [-2.29, 1.32, 15.15], [-4.58, 2.64, 16.08], [-2.29, 1.32, 17.95], [-4.65, 2.64, 19.08], [-6.9, 4.09, 19.88], [-4.42, 2.96, 21.96], [-4.67, 0.48, 23.47], [-1.97, 1.3, 23.47], [-4.57, 5.29, 6.8], [-6.86, -1.32, 7.65], [-9.15, 0.01, 8.63], [-6.87, -1.33, 10.48], [-9.16, -0.0, 11.41], [-4.58, 5.29, 12.34], [-9.16, -0.0, 14.21], [-4.58, 5.29, 15.15], [-6.87, -1.32, 16.08], [-4.58, 5.29, 17.95], [-6.87, -1.33, 18.89], [-9.08, -0.06, 19.72], [-7.13, -0.82, 23.77], [-5.91, 4.74, 23.63], [-3.3, 5.05, 24.37], [-13.73, -2.64, 6.8], [-16.02, -1.32, 7.65], [-2.28, 3.97, 8.63], [-0.01, 2.64, 10.48], [-2.29, 3.97, 11.41], [-13.74, -2.64, 12.34], [-2.29, 3.97, 14.21], [-13.74, -2.64, 15.15], [-0.0, 2.64, 16.08], [-13.74, -2.64, 17.95], [-16.01, -1.32, 18.77], [-2.25, 3.92, 19.72], [-15.88, -1.37, 21.5], [-16.02, 3.92, 22.34], [-13.95, -2.66, 23.52], [-16.02, 1.32, 6.8], [-2.28, 6.61, 7.65], [-4.57, 0.01, 8.63], [-2.3, 6.61, 10.48], [-4.58, -0.0, 11.41], [0.0, 5.29, 12.34], [-4.58, -0.0, 14.21], [-0.0, 5.29, 15.15], [-2.29, 6.61, 16.08], [-0.0, 5.29, 17.95], [-2.37, 6.63, 18.88], [-4.71, -0.03, 19.93], [-2.11, 6.46, 21.57], [-2.0, 3.91, 22.41], [-15.81, 1.36, 23.4], [-0.42, 1.72, 39.28], [-13.73, -0.26, 39.28], [-2.31, 0.74, 38.5], [-2.26, 4.65, 38.55], [-15.84, -0.35, 38.25], [-15.96, 3.72, 38.22], [-1.79, 2.73, 37.46], [-0.39, 5.6, 37.48], [-1.39, 0.34, 36.5], [-14.86, -1.55, 36.51], [-15.38, 0.44, 35.67], [-3.27, 3.34, 35.68], [-0.92, 2.29, 35.33], [-13.0, -0.62, 35.34], [-2.87, 1.38, 34.51], [-1.45, 4.28, 34.52], [-14.53, -0.04, 33.61], [-15.95, -2.93, 33.6], [-0.45, 3.03, 32.78], [-0.39, 6.92, 32.78], [-2.02, 0.92, 32.44], [-14.11, -1.98, 32.43], [-15.99, 1.01, 31.6], [-2.55, 2.92, 31.61], [-15.63, -1.4, 30.72], [-1.02, 7.59, 30.7], [-1.56, 1.65, 29.9], [-1.5, 5.57, 29.88], [-15.14, 0.54, 29.54], [-15.22, -3.35, 29.54], [-1.08, 3.59, 28.77], [-3.63, 1.53, 28.73], [-0.64, 1.25, 27.78], [-14.05, -0.6, 27.77], [-14.61, 1.38, 26.97], [-2.52, 4.28, 27.1], [-0.1, 3.26, 26.79], [-0.16, 7.29, 26.68], [-2.02, 2.36, 26.05], [-0.73, 5.25, 26.06], [-4.42, 4.69, 39.28], [-1.71, 6.68, 39.28], [-6.31, 3.72, 38.5], [-6.27, -0.31, 38.55], [-3.82, 6.59, 38.25], [-3.94, 2.73, 38.22], [-5.8, 5.71, 37.46], [-4.39, 0.65, 37.48], [-5.4, 3.31, 36.5], [-2.84, 5.39, 36.51], [-3.36, -0.55, 35.67], [-7.28, -1.62, 35.68], [-4.93, 5.26, 35.33], [-0.98, 6.32, 35.34], [-6.88, 4.36, 34.51], [-5.46, -0.68, 34.52], [-2.51, 6.9, 33.61], [-3.93, 4.01, 33.6], [-4.46, 6.0, 32.78], [-4.39, 1.97, 32.78], [-6.03, 3.9, 32.44], [-2.09, 4.96, 32.43], [-3.97, 0.02, 31.6], [-6.56, 5.89, 31.61], [-3.63, 5.54, 30.71], [-5.03, 2.64, 30.7], [-5.58, 4.63, 29.86], [-5.5, 0.6, 29.85], [-3.13, -0.46, 29.53], [-3.22, 3.59, 29.54], [-5.12, 6.59, 28.72], [-7.68, 4.49, 28.77], [-4.67, 4.28, 27.73], [-2.07, 6.36, 27.77], [-2.62, 0.39, 26.92], [-6.47, -0.7, 26.82], [-4.15, 6.25, 26.75], [-4.18, 2.32, 26.71], [-6.08, 5.2, 25.78], [-4.59, 0.24, 25.7], [-8.43, -0.27, 39.28], [-5.72, 1.72, 39.28], [-10.32, -1.24, 38.5], [-10.28, 2.67, 38.55], [-7.83, 1.63, 38.25], [-7.95, 5.7, 38.22], [-9.81, 0.75, 37.46], [-8.4, 3.62, 37.48], [-9.4, -1.64, 36.5], [-6.85, 0.43, 36.51], [-7.37, 2.43, 35.67], [-11.29, 1.35, 35.68], [-8.93, 0.31, 35.33], [-4.99, 1.36, 35.34], [-10.89, -0.6, 34.51], [-9.47, 2.3, 34.52], [-6.52, 1.95, 33.61], [-7.94, -0.95, 33.6], [-8.47, 1.04, 32.78], [-8.4, 4.94, 32.78], [-10.04, -1.06, 32.44], [-6.09, 0.0, 32.43], [-7.98, 2.99, 31.6], [-10.57, 0.93, 31.61], [-7.62, 0.57, 30.7], [-9.04, 5.62, 30.7], [-9.56, -0.32, 29.83], [-9.51, 3.57, 29.9], [-7.12, 2.49, 29.53], [-7.22, -1.37, 29.51], [-9.1, 1.65, 28.72], [-11.66, -0.46, 28.77], [-8.59, -0.66, 27.69], [-6.02, 1.33, 27.67], [-6.62, 3.37, 27.06], [-10.51, 2.27, 26.94], [-8.12, 1.32, 26.74], [-8.17, 5.31, 26.74], [-10.02, 0.33, 25.8], [-8.73, 3.3, 25.92], [-12.44, 2.71, 39.28], [-9.73, 4.7, 39.28], [-14.33, 1.74, 38.5], [-14.28, -2.29, 38.55], [-11.84, 4.61, 38.25], [-11.96, 0.74, 38.22], [-13.82, 3.72, 37.46], [-12.41, -1.34, 37.48], [-13.41, 1.33, 36.5], [-10.86, 3.41, 36.51], [-11.38, -2.53, 35.67], [-15.29, -3.6, 35.68], [-12.94, 3.28, 35.33], [-9.0, 4.34, 35.34], [-14.89, 2.38, 34.51], [-13.47, -2.66, 34.52], [-10.52, 4.92, 33.61], [-11.95, 2.03, 33.6], [-12.47, 4.02, 32.78], [-12.41, -0.02, 32.78], [-14.04, 1.91, 32.44], [-10.1, 2.98, 32.43], [-11.99, -1.96, 31.6], [-14.57, 3.91, 31.61], [-11.63, 3.55, 30.71], [-13.04, 0.67, 30.7], [-13.57, 2.66, 29.87], [-13.51, -1.38, 29.9], [-11.13, -2.45, 29.55], [-11.22, 1.61, 29.52], [-13.11, 4.62, 28.72], [-15.65, 2.53, 28.71], [-12.65, 2.3, 27.75], [-10.07, 4.33, 27.75], [-10.58, -1.56, 27.03], [-14.51, -2.66, 26.98], [-12.14, 4.29, 26.72], [-12.14, 0.37, 26.75], [-14.04, 3.29, 25.94], [-12.69, -1.61, 26.0]], "relaxed_positions_A": [[-11.44, 1.32, 6.8], [-13.73, 2.65, 7.65], [-16.02, -3.96, 8.63], [-13.74, 2.64, 10.48], [-16.03, -3.97, 11.41], [-11.45, 1.32, 12.34], [-16.03, -3.97, 14.21], [-11.45, 1.32, 15.15], [-13.74, 2.64, 16.08], [-11.45, 1.32, 17.95], [-13.72, 2.65, 18.76], [-0.0, 0.0, 19.64], [-13.76, 2.64, 21.5], [-13.73, 0.03, 22.4], [-12.21, 1.66, 24.04], [-6.86, 1.32, 6.8], [-9.15, 2.65, 7.65], [-11.44, 3.97, 8.63], [-9.16, 2.64, 10.48], [-11.45, 3.97, 11.41], [-6.87, 1.32, 12.34], [-11.45, 3.97, 14.21], [-6.87, 1.32, 15.15], [-9.16, 2.64, 16.08], [-6.87, 1.32, 17.95], [-9.11, 2.61, 19.09], [-11.45, 3.99, 19.8], [-9.55, 2.5, 22.12], [-9.69, 0.08, 23.66], [-6.48, 2.26, 24.48], [-9.15, 5.29, 6.8], [-11.44, -1.32, 7.65], [-13.73, 0.01, 8.63], [-11.45, -1.33, 10.48], [-13.74, 0.0, 11.41], [-9.16, 5.29, 12.34], [-13.74, 0.0, 14.21], [-9.16, 5.29, 15.15], [-11.45, -1.32, 16.08], [-9.16, 5.29, 17.95], [-11.38, -1.3, 18.88], [-13.71, 0.02, 19.71], [-11.55, -1.29, 21.76], [-11.65, 4.02, 22.47], [-10.28, 5.26, 24.37], [-2.28, 1.32, 6.8], [-4.57, 2.65, 7.65], [-6.86, 3.97, 8.63], [-4.59, 2.64, 10.48], [-6.87, 3.97, 11.41], [-2.29, 1.32, 12.34], [-6.87, 3.97, 14.21], [-2.29, 1.32, 15.15], [-4.58, 2.64, 16.08], [-2.29, 1.32, 17.95], [-4.65, 2.64, 19.05], [-6.9, 4.09, 19.87], [-4.43, 2.95, 21.96], [-4.7, 0.47, 23.54], [-1.96, 1.31, 23.43], [-4.57, 5.29, 6.8], [-6.86, -1.32, 7.65], [-9.15, 0.01, 8.63], [-6.87, -1.33, 10.48], [-9.16, 0.0, 11.41], [-4.58, 5.29, 12.34], [-9.16, 0.0, 14.21], [-4.58, 5.29, 15.15], [-6.87, -1.32, 16.08], [-4.58, 5.29, 17.95], [-6.87, -1.32, 18.87], [-9.08, -0.06, 19.76], [-7.16, -0.84, 23.83], [-5.91, 4.73, 23.67], [-3.27, 5.04, 24.36], [-13.73, -2.64, 6.8], [-16.02, -1.32, 7.65], [-2.28, 3.97, 8.63], [-0.01, 2.64, 10.48], [-2.29, 3.97, 11.41], [-13.74, -2.64, 12.34], [-2.29, 3.97, 14.21], [-13.74, -2.64, 15.15], [0.0, 2.64, 16.08], [-13.74, -2.64, 17.95], [-16.02, -1.32, 18.75], [-2.26, 3.92, 19.7], [-15.88, -1.36, 21.49], [-16.03, 3.92, 22.31], [-13.98, -2.64, 23.53], [-16.02, 1.32, 6.8], [-2.28, 6.61, 7.65], [-4.57, 0.01, 8.63], [-2.3, 6.61, 10.48], [-4.58, 0.0, 11.41], [0.0, 5.29, 12.34], [-4.58, 0.0, 14.21], [0.0, 5.29, 15.15], [-2.29, 6.61, 16.08], [0.0, 5.29, 17.95], [-2.37, 6.63, 18.86], [-4.7, -0.03, 19.9], [-2.12, 6.46, 21.57], [-2.02, 3.91, 22.36], [-15.81, 1.34, 23.38], [-0.43, 1.69, 39.36], [-13.75, -0.29, 39.35], [-2.32, 0.72, 38.58], [-2.28, 4.62, 38.63], [-15.86, -0.38, 38.33], [-15.98, 3.69, 38.3], [-1.81, 2.7, 37.54], [-0.4, 5.58, 37.55], [-1.41, 0.31, 36.57], [-14.88, -1.58, 36.59], [-15.4, 0.41, 35.75], [-3.29, 3.31, 35.75], [-0.94, 2.26, 35.41], [-13.02, -0.65, 35.41], [-2.89, 1.36, 34.58], [-1.47, 4.25, 34.59], [-14.55, -0.06, 33.69], [-15.97, -2.96, 33.68], [-0.47, 3.0, 32.86], [-0.41, 6.89, 32.86], [-2.04, 0.89, 32.51], [-14.12, -2.01, 32.51], [-16.01, 0.98, 31.68], [-2.57, 2.89, 31.69], [-15.62, -1.4, 30.77], [-1.02, 7.6, 30.77], [-1.55, 1.65, 29.97], [-1.49, 5.57, 29.96], [-15.14, 0.53, 29.6], [-15.23, -3.36, 29.6], [-1.09, 3.61, 28.83], [-3.62, 1.53, 28.76], [-0.63, 1.27, 27.83], [-14.05, -0.61, 27.81], [-14.62, 1.38, 27.02], [-2.51, 4.26, 27.1], [-0.11, 3.29, 26.86], [-0.16, 7.3, 26.77], [-1.97, 2.34, 26.02], [-0.75, 5.27, 26.04], [-4.44, 4.66, 39.36], [-1.73, 6.65, 39.35], [-6.33, 3.69, 38.58], [-6.29, -0.33, 38.63], [-3.84, 6.56, 38.33], [-3.96, 2.7, 38.3], [-5.82, 5.68, 37.54], [-4.41, 0.62, 37.55], [-5.41, 3.28, 36.57], [-2.86, 5.36, 36.59], [-3.38, -0.58, 35.75], [-7.3, -1.65, 35.75], [-4.94, 5.23, 35.41], [-1.0, 6.29, 35.41], [-6.9, 4.33, 34.58], [-5.48, -0.7, 34.59], [-2.53, 6.88, 33.69], [-3.95, 3.98, 33.68], [-4.48, 5.97, 32.86], [-4.41, 1.94, 32.86], [-6.05, 3.87, 32.51], [-2.1, 4.93, 32.51], [-3.99, -0.01, 31.68], [-6.58, 5.86, 31.69], [-3.63, 5.53, 30.76], [-5.03, 2.63, 30.75], [-5.58, 4.61, 29.9], [-5.49, 0.6, 29.89], [-3.13, -0.46, 29.6], [-3.21, 3.58, 29.61], [-5.1, 6.58, 28.76], [-7.67, 4.49, 28.79], [-4.65, 4.25, 27.78], [-2.07, 6.34, 27.83], [-2.61, 0.38, 26.97], [-6.45, -0.72, 26.84], [-4.15, 6.23, 26.78], [-4.16, 2.31, 26.71], [-6.08, 5.16, 25.82], [-4.57, 0.23, 25.74], [-8.45, -0.3, 39.36], [-5.74, 1.7, 39.35], [-10.34, -1.27, 38.58], [-10.29, 2.64, 38.63], [-7.85, 1.61, 38.33], [-7.97, 5.67, 38.3], [-9.83, 0.72, 37.54], [-8.42, 3.59, 37.55], [-9.42, -1.67, 36.57], [-6.87, 0.4, 36.59], [-7.39, 2.4, 35.75], [-11.3, 1.33, 35.75], [-8.95, 0.28, 35.41], [-5.01, 1.33, 35.41], [-10.9, -0.63, 34.58], [-9.48, 2.27, 34.59], [-6.53, 1.92, 33.69], [-7.96, -0.98, 33.68], [-8.48, 1.01, 32.86], [-8.42, 4.91, 32.86], [-10.05, -1.09, 32.51], [-6.11, -0.02, 32.51], [-8.0, 2.96, 31.68], [-10.58, 0.91, 31.69], [-7.61, 0.57, 30.75], [-9.04, 5.63, 30.76], [-9.56, -0.33, 29.88], [-9.5, 3.58, 29.95], [-7.13, 2.5, 29.59], [-7.21, -1.38, 29.56], [-9.1, 1.65, 28.76], [-11.66, -0.46, 28.81], [-8.58, -0.67, 27.73], [-6.02, 1.32, 27.7], [-6.62, 3.35, 27.08], [-10.51, 2.27, 26.97], [-8.14, 1.32, 26.77], [-8.17, 5.29, 26.76], [-10.03, 0.32, 25.84], [-8.74, 3.3, 25.89], [-12.45, 2.68, 39.36], [-9.74, 4.67, 39.35], [-14.34, 1.71, 38.58], [-14.3, -2.32, 38.63], [-11.85, 4.58, 38.33], [-11.97, 0.72, 38.3], [-13.83, 3.69, 37.54], [-12.42, -1.36, 37.55], [-13.43, 1.3, 36.57], [-10.87, 3.38, 36.59], [-11.39, -2.56, 35.75], [-15.31, -3.63, 35.75], [-12.96, 3.25, 35.41], [-9.02, 4.31, 35.41], [-14.91, 2.35, 34.58], [-13.49, -2.69, 34.59], [-10.54, 4.89, 33.69], [-11.96, 2.0, 33.68], [-12.49, 3.99, 32.86], [-12.43, -0.05, 32.86], [-14.06, 1.89, 32.51], [-10.12, 2.95, 32.51], [-12.0, -1.99, 31.68], [-14.59, 3.88, 31.69], [-11.62, 3.55, 30.76], [-13.04, 0.67, 30.76], [-13.57, 2.66, 29.94], [-13.51, -1.38, 29.96], [-11.14, -2.45, 29.59], [-11.22, 1.6, 29.58], [-13.13, 4.63, 28.77], [-15.64, 2.52, 28.77], [-12.66, 2.3, 27.8], [-10.05, 4.32, 27.78], [-10.58, -1.57, 27.06], [-14.51, -2.67, 26.99], [-12.15, 4.29, 26.8], [-12.14, 0.37, 26.8], [-14.05, 3.27, 25.91], [-12.7, -1.61, 26.0]], "largest_force_eV_per_A": 0.026}, "notes_on_the_results": {"warnings": ["The joined cell has rearranged, moving an atom of Na in Na₂S by 2.2 Å, and another search could end elsewhere."]}, "run_times": ["structure search with the learned potential PET-MAD and D3 (265 atoms): 539 s on 16 vCPUs (AMD EPYC).", "r²SCAN+rVV10 potentials and edges of a bulk crystal in our DFT code (3 atoms): 4 s on 16 vCPUs (AMD EPYC).", "HSE06 band edges of a bulk crystal in our DFT code (3 atoms): 6 s on 16 vCPUs (AMD EPYC).", "r²SCAN+rVV10 relaxation of a slab in our DFT code, 3 runs (105 to 265 atoms): 55 to 1,190 s each on 16 vCPUs (Intel Xeon).", "r²SCAN+rVV10 single point of a slab in our DFT code, 3 runs (105 to 265 atoms): 49 to 733 s each on 16 vCPUs (AMD EPYC, Intel Xeon)."]}